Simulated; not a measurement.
{"series": "Wet etching by HF₂⁻ with NH₄⁺, with 3 further water molecules: Si–OSiH₃, with OH or F on the centre", "what_changes": "the number of F groups on the centre", "about": "These values are gathered from the members' own records, and the series may have further members that aren't given here. A pair of members is compared in the methods that have both. The methods disagree on it if two put it in opposite orders, each by more than any stated margin, and it's otherwise too close to tell if one is within that margin. Signs are counted likewise. A percentage is null where the mean size is within the margin. Agreement between methods doesn't show that they're right.", "quantities": [{"quantity": "the free-energy barrier at 25 °C, in kJ/mol, as the largest rise from the separate reactants, their complex or an intermediate", "methods_and_checks": ["Each cluster is a free molecule, whose name gives the bond that breaks after a dash, or as atoms 1 and 2 of its SMILES, and one step's rate isn't a film's etch rate. The functionals' values are def2-TZVPD single points by PySCF 2.15.1, in SMD water unless another continuum is named, on B3LYP-D4's structures, which a learned potential proposed, and with B3LYP-D4's vibrations. Any CCSD(T) is Psi4 1.11's DLPNO, with MP2's correction to the basis limit and ωB97M-V's solvation. The separate reactants are the cluster alone, and the etchant with its waters, each at 1 mol/L but for water, which is pure. Every method's barrier is along the path whose top is the lowest found by ωB97M-V, though it may start from a minimum beside that path, and every method's highest free energy is on that same path, which needn't be the lowest by the other methods. These calculations missed their check against measurements. ωB97M-V's barriers are 13 kJ/mol (17%) off on average for molecules in water, and order 49 of 53 clearly different pairs rightly, but its differences are about as far off as the measured ones are large. Against films' etch rates it's 27 kJ/mol (30%) off for Si, Ge and their compounds, and 44 (54%) too low for metals' oxides. It orders only 24 of 35 clear pairs of films rightly, and wrongly makes nitride faster than silica in dilute HF, and Ge slower than Si in H₂O₂.", "The etchant's parts start together, and the cost of bringing them together from a dilute bath is left out."], "members": [{"member": "Si(OH)₃–OSiH₃", "note": "Associative. Its zero leaves out the coming together of HF₂⁻ and NH₄⁺ from a dilute bath, whose free energy is +11 kJ/mol by ωB97M-V at 1 mol/L, from three waters round each.", "ωB97M-V": 49.9}, {"member": "Si(OH)₂F–OSiH₃", "note": "Associative. Its zero leaves out the coming together of HF₂⁻ and NH₄⁺ from a dilute bath, whose free energy is +11 kJ/mol by ωB97M-V at 1 mol/L, from three waters round each.", "ωB97M-V": 41.2, "PBE0-D3(BJ)": 43.9, "r²SCAN-D4": 36.0, "LC-ωPBE-D3(BJ)": 47.4, "ωB97M-V in C-PCM": 39.7}, {"member": "Si(OH)F₂–OSiH₃", "note": "Associative. Its zero leaves out the coming together of HF₂⁻ and NH₄⁺ from a dilute bath, whose free energy is +11 kJ/mol by ωB97M-V at 1 mol/L, from three waters round each.", "ωB97M-V": 38.2, "PBE0-D3(BJ)": 47.3, "r²SCAN-D4": 36.8, "LC-ωPBE-D3(BJ)": 43.6, "ωB97M-V in C-PCM": 42.0}, {"member": "SiF₃–OSiH₃", "note": "Associative. Its zero leaves out the coming together of HF₂⁻ and NH₄⁺ from a dilute bath, whose free energy is +11 kJ/mol by ωB97M-V at 1 mol/L, from three waters round each.", "ωB97M-V": 21.1, "PBE0-D3(BJ)": 29.1, "r²SCAN-D4": 21.9, "LC-ωPBE-D3(BJ)": 28.6, "ωB97M-V in C-PCM": 29.3}]}, {"quantity": "the path's highest free energy above the separate reactants at 25 °C, in kJ/mol", "methods_and_checks": ["Each cluster is a free molecule, whose name gives the bond that breaks after a dash, or as atoms 1 and 2 of its SMILES, and one step's rate isn't a film's etch rate. The functionals' values are def2-TZVPD single points by PySCF 2.15.1, in SMD water unless another continuum is named, on B3LYP-D4's structures, which a learned potential proposed, and with B3LYP-D4's vibrations. Any CCSD(T) is Psi4 1.11's DLPNO, with MP2's correction to the basis limit and ωB97M-V's solvation. The separate reactants are the cluster alone, and the etchant with its waters, each at 1 mol/L but for water, which is pure. Every method's barrier is along the path whose top is the lowest found by ωB97M-V, though it may start from a minimum beside that path, and every method's highest free energy is on that same path, which needn't be the lowest by the other methods. These calculations missed their check against measurements. ωB97M-V's barriers are 13 kJ/mol (17%) off on average for molecules in water, and order 49 of 53 clearly different pairs rightly, but its differences are about as far off as the measured ones are large. Against films' etch rates it's 27 kJ/mol (30%) off for Si, Ge and their compounds, and 44 (54%) too low for metals' oxides. It orders only 24 of 35 clear pairs of films rightly, and wrongly makes nitride faster than silica in dilute HF, and Ge slower than Si in H₂O₂.", "The etchant's parts start together, and the cost of bringing them together from a dilute bath is left out."], "members": [{"member": "Si(OH)₃–OSiH₃", "ωB97M-V": 49.9}, {"member": "Si(OH)₂F–OSiH₃", "ωB97M-V": 41.2, "PBE0-D3(BJ)": 43.9, "r²SCAN-D4": 34.5, "LC-ωPBE-D3(BJ)": 47.4, "ωB97M-V in C-PCM": 39.7}, {"member": "Si(OH)F₂–OSiH₃", "ωB97M-V": 32.0, "PBE0-D3(BJ)": 43.1, "r²SCAN-D4": 26.0, "LC-ωPBE-D3(BJ)": 40.5, "ωB97M-V in C-PCM": 36.9}, {"member": "SiF₃–OSiH₃", "ωB97M-V": 21.1, "PBE0-D3(BJ)": 29.1, "r²SCAN-D4": 19.2, "LC-ωPBE-D3(BJ)": 28.6, "ωB97M-V in C-PCM": 29.3}]}]}